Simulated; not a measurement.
{"series": "Adsorption of compounds of Zr on bare bixbyite Y₂O₃(111)", "what_changes": "the ligands", "about": "These values are gathered from the members' own records, and the series may have further members that aren't given here. A pair of members is compared in the methods that have both. The methods disagree on it if two put it in opposite orders, each by more than any stated margin, and it's otherwise too close to tell if one is within that margin. Signs are counted likewise. A percentage is null where the mean size is within the margin. Agreement between methods doesn't show that they're right.", "quantities": [{"quantity": "adsorption energy, in eV", "methods_and_checks": ["Plane-wave PAW DFT, with one adsorbate in a periodic slab's cell. A learned potential proposed the poses, r²SCAN+rVV10 relaxed the best, and the other functionals took its lowest structure, which they relaxed again on metals and left as it was elsewhere, so another form may be lower in them. Each value is for the lowest structure found in which the adsorbate stays whole, counted from the clean slab and the free adsorbate, and is negative for binding. A member that reacted in every start, or in effect in its lowest structure, is missing. Reactions weren't searched for and no barrier was calculated, so a member with no remark on a lower product may be only metastable too. Members can also differ in their cell, as each one's coverage shows, and unlike surfaces in their slab's thickness and in how fully they're ended."], "members": [{"member": "ZrCl4", "note": "0.5 per nm²; Zr bonded to the surface's O at 1.88 Å; its class is unchecked against measurements", "r²SCAN+rVV10": -3.91, "rev-vdW-DF2": -3.46, "RPBE-D3": -3.33, "HSE06-D3": -4.2, "ωB97M-V": -4.09}, {"member": "Zr(NMe2)4", "note": "0.5 per nm²; Zr bonded to the surface's O at 2.05 Å; its class is unchecked against measurements", "r²SCAN+rVV10": -3.33, "rev-vdW-DF2": -2.81, "RPBE-D3": -2.85, "HSE06-D3": -3.62, "ωB97M-V": -3.55}, {"member": "ZrCp(NMe2)3", "note": "0.5 per nm²; Zr bonded to the surface's O at 2.05 Å; its class is unchecked against measurements", "r²SCAN+rVV10": -2.93, "rev-vdW-DF2": -2.41, "RPBE-D3": -2.42, "HSE06-D3": -3.23, "ωB97M-V": -3.19}, {"member": "Zr(NEtMe)4", "note": "0.5 per nm²; Zr bonded to the surface's O at 2.16 Å; its class is unchecked against measurements", "r²SCAN+rVV10": -3.36, "rev-vdW-DF2": -2.83, "RPBE-D3": -2.93, "HSE06-D3": -3.72, "ωB97M-V": -3.58}], "agreement": {"margin": 0.05, "all methods": {"on_each_member's_sign": {"agree": 4, "disagree": 0}, "on_each_pair's_order": {"agree": 5, "disagree": 0, "too_close_to_tell": 1}}, "rev-vdW-DF2 against r²SCAN+rVV10": {"on_each_member's_sign": {"agree": 4, "disagree": 0}, "on_each_pair's_order": {"agree": 5, "disagree": 0, "too_close_to_tell": 1}, "mean_difference": 0.505, "mean_absolute_difference_as_percent_of_the_mean_size": 14.9, "mean_absolute_difference_in_changes_between_members_as_percent_of_their_mean_size": 8.1}, "RPBE-D3 against r²SCAN+rVV10": {"on_each_member's_sign": {"agree": 4, "disagree": 0}, "on_each_pair's_order": {"agree": 5, "disagree": 0, "too_close_to_tell": 1}, "mean_difference": 0.5, "mean_absolute_difference_as_percent_of_the_mean_size": 14.8, "mean_absolute_difference_in_changes_between_members_as_percent_of_their_mean_size": 16.2}, "HSE06-D3 against r²SCAN+rVV10": {"on_each_member's_sign": {"agree": 4, "disagree": 0}, "on_each_pair's_order": {"agree": 5, "disagree": 0, "too_close_to_tell": 1}, "mean_difference": -0.31, "mean_absolute_difference_as_percent_of_the_mean_size": 9.2, "mean_absolute_difference_in_changes_between_members_as_percent_of_their_mean_size": 7.4}, "ωB97M-V against r²SCAN+rVV10": {"on_each_member's_sign": {"agree": 4, "disagree": 0}, "on_each_pair's_order": {"agree": 5, "disagree": 0, "too_close_to_tell": 1}, "mean_difference": -0.22, "mean_absolute_difference_as_percent_of_the_mean_size": 6.5, "mean_absolute_difference_in_changes_between_members_as_percent_of_their_mean_size": 8.1}}}]}